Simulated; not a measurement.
{"formula": "CaCu4Al", "space_group": "Cmmm", "property": "orbital make-up of the electronic states", "method": {"name": "r²SCAN, with Löwdin's projections of the states", "program": "our DFT code", "known_error": "In our tests on 61 crystals, our DFT code and VASP agreed within 0.05 eV on a centre and 1 point on a share nine times in ten, but another choice of orbitals often changes a share by 10 to 60% of itself, and typically moves a centre by 0.1 eV, or by 0.3 for an early metal's d and 0.7 for a metal's p."}, "notes": ["Our DFT code projects the states on free atoms' orbitals, made orthogonal by Löwdin's method, and our own script averages over energy, so counts and shares are approximate.", "A shell's centre is the mean energy of the middle 80% of its filled states, over all its element's atoms, and its marks are the means around their 10% and 90% points. Its count includes its share of the bonds, so a formally empty shell has one too.", "Energies are from the Fermi level, and states are counted down to −12 eV, or −17 for Al 3p. A shell may have gaps between its marks, so its centre is a mean and needn't be a level. Weight in a distant band can pull a mark far out, and the centre too.", "Densities of states are of both spins, and are converged to about 5%, except beside narrow peaks and in dips. Those at the Fermi level are averaged over about 0.1 eV, so beside a steep edge they take in its tail.", "The rest of the states lies in shells that aren't named, such as most elements' outer s, or in no orbital, as between the atoms. Most metals' empty p shells aren't projected on, so their neighbours' counts and shares take in part of that weight.", "The empty d shell of Ca is projected on for the shares, and not for the counts.", "The d shell of Ca is wide enough to take in part of the neighbours' states, so its weight at the Fermi level can be too high."], "values": {"filled_shells": {"Cu 3d": {"electrons_per_atom": 9.8, "centre_eV": -3.22, "lower_mark_eV": -4.3, "upper_mark_eV": -2.3}, "Al 3p": {"electrons_per_atom": 3.0, "centre_eV": -3.08, "lower_mark_eV": -6.1, "upper_mark_eV": -0.3}}, "states_at_the_fermi_level_per_eV_per_atom": 0.46, "mean_states_per_eV_per_atom_in_ranges_from_the_fermi_level": {"−1.5 to 0 eV": 0.37, "−0.3 to 0 eV": 0.46, "0 to 0.3 eV": 0.48, "0 to 1.5 eV": 0.38}, "shares_at_the_fermi_level_percent": {"Al 3p": 30, "Ca 3d": 18, "Cu 3d": 17, "the rest": 35}, "states_at_the_fermi_level_per_eV_per_atom_of_its_element": {"Ca 3d": 0.49, "Cu 3d": 0.12, "Al 3p": 0.83}}, "structure": {"cell": {"a": 5.171, "b": 8.774, "c": 4.065}, "sites": [["Ca", "2a", 0, 0, 0], ["Cu", "4f", 0.25, 0.25, 0.5], ["Cu", "4i", 0, 0.3346, 0], ["Al", "2c", 0.5, 0, 0.5]], "relaxed_in": "r²SCAN", "starting_structure": "a guess, made by putting other elements into another crystal's structure, and relaxing or resizing it with learned potentials"}, "ground_state": {"method": "r²SCAN", "program": "our DFT code", "energy_above_hull_meV_per_atom": 0, "magnetic_order": "none"}, "notes_on_the_results": {"notes": ["Within 1.5 eV of the Fermi level the density of states, per eV and atom and averaged over about 0.1 eV, is highest (0.50) at +0.20 eV. Within 1.5 eV of the Fermi level it is lowest (0.29) at −1.15 eV."]}, "run_times": {"this_property": ["Our DFT code, r²SCAN single point with density of states, 2 runs (6 atoms, 576 k-points, 3,600-point k-mesh for the density of states): 16 s each on 16 vCPUs (AMD EPYC).", "Of these, the runs added for the analysis of the shells (methods run: r²SCAN) used 4.3 vCPU-minutes.", "Of these, the runs added for the analysis of the Fermi level (methods run: r²SCAN) used 4.3 vCPU-minutes.", "A calculation may also rest on runs that weren't added for it."]}}